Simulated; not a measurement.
{"reaction": "Ir(EtCp) + GeH4 → IrH(EtCp)(GeH3)", "what": "Oxidative addition in the gas: the metal inserts into the Ge–H bond of GeH4.", "abbreviations": {"EtCp": "ethylcyclopentadienyl, C7H9"}, "about": "One reaction of two uncharged molecules in the gas. The first is a precursor for atomic layer or chemical vapour deposition, a fragment of one or the product of its earlier exchanges, and the other a co-reactant, etchant, by-product or radical that it may meet. Such reactions run where doses overlap, and are only analogues of those on a surface. The reaction was listed by rule, so the same pair may react faster in another way, and its molecules may never have been made. Each is taken as a monomer, though some, such as BH3 and many of Al's, dimerise. Formulas show which atoms are joined, and no multiple bonds.", "method": {"program": "PySCF 2.15.1, in Gaussian basis sets with density fitting. Elements beyond Kr have scalar-relativistic core potentials, and lighter ones no relativity.", "search": "The learned potential OrbMol-v2 searched each molecule's shapes, conformers and spins. It sought the path from random guesses with the bonds half made, and by drawing the free molecules together, and followed each saddle down on both sides. Isomers of one complex are taken to interconvert freely.", "structures": "The lowest few forms of each molecule and the lowest path's saddles were relaxed in ωB97X-D3(BJ), in def2-TZVP with def2-SVP on C and H. So were that path's intermediates, and the reactants' complex and the deepest one where the potential binds them by over 34 kJ/mol, in one whole spin. That functional also gave the harmonic vibrations (by finite differences), the dipoles, the Mayer bond orders and the Hirshfeld charges, whose free atoms are spherical, spin-restricted Hartree–Fock ones.", "energies": "Single points on those structures in def2-TZVPD, with no counterpoise correction. ωB97M-V is the main method, and each molecule has the spin that is lowest in it. Open shells are unrestricted, and so is a singlet saddle, pair's complex or molecule with a partly filled d shell, where ωB97X-D3(BJ) finds that lower. Those states were tested for stability only in that functional, from which the others start. The d⁰ molecules of Cr, Ru and Os were tested too, unless a doubt says otherwise, but are taken as open shells only where all four functionals prefer that by 8 kJ/mol or more, since exact exchange favours it. Other singlet molecules are restricted and untested. r²SCAN has no exact exchange, and usually puts barriers too low. Spin–orbit coupling is left out, but for the levels of free O, OH and halogen atoms, which are from separate first-order PBE0 runs in our DFT code.", "thermal_terms": "Ideal gases at 1 bar, of rigid rotors with unscaled harmonic vibrations, each in one conformer. The entropy of modes under about 100 cm⁻¹ is damped by Grimme's formula. All the methods share these terms.", "rates": "Transition-state theory from the free reactants over each saddle, with Eckart's tunnelling. That is in series with their meeting, as hard spheres 5 Å across, and with the products' parting, by detailed balance with such a meeting (or for a single product, with its falling apart at kT/h). They're forward rates, in the limit of high pressure, with any complex in a steady state. An error of 10 kJ/mol changes one eightfold at 300 °C. The shared entropies' error can be tenfold too, and isn't in the spread."}, "known_errors": ["Against measurements on small molecules, ωB97M-V missed three of our five marks. Its reaction enthalpies are off by 7 kJ/mol on average (8%) in 27 cases with no transition metal, which passed, and by 20 (24%) in 14 with one, which missed. Its 16 rates of abstraction are off threefold on average, which passed. Its 12 other rates are off twentyfold, and their changes between like cases by 106%, which missed. The worst are its only two of transition metals: Ti(NMe2)4 with NH3 is ten million times too slow, for no known reason, and Fe(CO)4 with H2, which changes spin, 20,000 times too fast. Its 20 activation energies are off by 7 kJ/mol (42%), which missed. In that order CCSD(T), which lacks that Ti case, is off by 6%, 16%, elevenfold, eightfold and 21%. Four more cases have no calculated rate. Nearly all the rates are of silanes and germanes, and none is of Mo, W, Ru, Rh or Ir, nor of an exchange between centres, a silylation, an addition to an oxo or a transfer of O.", "In 47 random cases with a rate, most of them small, a separate search from other random starts gave one over ten times higher in 1 (2%), by 300,000 times, and over ten times lower in 2.", "DFT refines only the potential's lowest saddle for a stage, unless that fails. "], "molecules": {"Ir(EtCp)": {"spin": "triplet", "other_spins_over_it_kJ_mol": {"singlet": {"ωB97M-V": 31.9, "PW6B95-D3(BJ)": 19.2, "PBE0-D3(BJ)": 24.8, "r²SCAN-D4": 25.7}}, "charges_e": ["Ir +0.04"], "dipole_D": 0.47, "symmetry_number": 1}, "GeH4": {"spin": "singlet", "reacting_bonds": ["Ge–H 1.53 Å, order 0.96"], "charges_e": ["Ge +0.24"], "dipole_D": 0.0, "symmetry_number": 12}, "IrH(EtCp)(GeH3)": {"spin": "singlet", "reacting_bonds": ["Ir–Ge 2.42 Å, order 0.95", "Ir–H 1.61 Å, order 0.91"], "charges_e": ["Ir +0.08"], "dipole_D": 4.59, "symmetry_number": 1}}, "the_parted_bond_in_the_product": "Ge–H 2.70 Å, order 0.04", "reaction_enthalpy_at_298_K_kJ_mol": {"ωB97M-V": -304.9, "PW6B95-D3(BJ)": -303.7, "PBE0-D3(BJ)": -309.6, "r²SCAN-D4": -307.6, "range": "5.9 kJ/mol, 2% of their mean size", "signs": "agree"}, "of_which_zero_point_kJ_mol": 8.7, "reaction_entropy_at_298_K_J_mol_K": -162.6, "ωB97M-V_reaction_free_energy_at_1_bar_kJ_mol": {"100 °C": -243.6, "200 °C": -226.7, "300 °C": -209.8, "400 °C": -193.0}, "paths": [{"whole_spin": "singlet", "tries": 76, "path": "The lowest found. A lower one may exist.", "stages": [{"no_barrier": "On the potential the free reactants can fall together into the product with no barrier. ωB97X-D3(BJ) single points at 22 places on that approach, from +45 to -332 kJ/mol over those molecules in their lowest spins, show none over 4 kJ/mol, though one between two of them wouldn't show, and that functional and basis tend to bind more than ωB97M-V does."}]}, {"whole_spin": "triplet", "tries": 76, "path": "The lowest found. A lower one may exist.", "stages": [{"no_saddle_in_DFT": "On the potential the free reactants can fall together into the product with no barrier. ωB97X-D3(BJ) single points at 17 places on that approach, from +2 to -245 kJ/mol over those molecules in their lowest spins, rise by 6 kJ/mol, so there may be a barrier of up to about that, but a search from their top found no saddle of this reaction."}]}], "rates": {"whole_spin": "singlet", "no_saddle": "The methods enter only by the reaction's free energy, so their agreement says nothing of the rate's error.", "°C": [100, 200, 300, 400], "log10_rate_constant_cm3_per_molecule_and_s": {"hard spheres": [-9.5, -9.5, -9.5, -9.4]}, "ωB97M-V_log10_chance_per_collision": [0.0, 0.0, 0.0, 0.0], "ωB97M-V_limited_at_300_°C_by": "the reactants' meeting, so this is only a ceiling, and the need to line up can make the real rate far lower"}, "doubts": ["A single product has to lose its energy in collisions, so at a reactor's low pressure the rate can be far lower, or the product may fall apart in another way.", "An open 5d shell has strong spin–orbit coupling, which is left out, and can move these energies by tens of kJ/mol.", "Some of these results are doubtful; see the notes after them."], "notes_on_the_results": {"doubts": ["In ωB97X-D3(BJ) IrH(EtCp)(GeH3) has a singlet form at least 47 kJ/mol lower, in which one Ge–H bond has parted, so it may not last.", "A stage of the triplet path has no saddle in DFT, and its rate takes that stage to be no bottleneck.", "The rate is the singlet path's, which the reactants in their lowest spins can reach only by a change of spin. That crossing wasn't calculated, and can make it far slower."]}, "run_times": ["search over shapes, conformers and spins, with the learned potential OrbMol-v2, 3 runs (5 to 22 atoms): 10 to 163 s each on 4 vCPUs (AMD EPYC, Intel Xeon).", "ωB97X-D3(BJ) relaxations and vibrations, and single points in four functionals, in PySCF, 3 runs (17 to 22 atoms): 919 to 3,829 s each on 16 vCPUs (AMD EPYC).", "ωB97X-D3(BJ) relaxations and vibrations, and single points in four functionals, in PySCF (5 atoms): 24 s on 4 vCPUs (AMD EPYC).", "search for a reaction's path, with the learned potential OrbMol-v2, 2 runs (22 atoms): 685 to 889 s each on 16 vCPUs (AMD EPYC).", "ωB97X-D3(BJ) single points along a path, in PySCF (22 atoms): 2,215 s on 8 vCPUs (AMD EPYC).", "ωB97X-D3(BJ) single points along a path, and a saddle search from its top, in PySCF (22 atoms): 4,133 s on 8 vCPUs (AMD EPYC)."]}